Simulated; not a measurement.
{"material": "Pm-3m LuPd(110) on R-3m RbErO₂(0001)", "family": "metals on semiconductors and insulators", "design": {"substrate": "RbErO2", "film": "LuPd", "fit": 1}, "method": "One abrupt interface between two stoichiometric slabs in vacuum, at 0 K, with the film strained to the substrate. Indices are on the axes of each space group's standard setting. Each crystal was relaxed beforehand in r²SCAN+rVV10 in VASP. The learned potential PET-MAD ranked its faces and endings, and with D3 chose the arrangement, and but for magnetic metals and some other magnets set the film's thinning and inner displacements and each slab's far face, which DFT holds as they are. r²SCAN+rVV10 in our DFT code (PAW, 480 eV, dipole correction) relaxed up to 6 Å on each side of the interface, and the same atoms of each slab alone, for up to three pairs of endings. The values are those of the pair with the highest work of separation less the cost of its two cuts, which is the potential's less what the bare slabs gain in DFT. Band edges are those of the unstrained bulk crystals in HSE06, plus any spin–orbit shift from r²SCAN in VASP, lined up by the atoms' potentials in each slab's middle, and followed to the interface along any field there.", "check_against_measurements": {"summary": "The barriers were compared with published measurements on 249 pairs, whatever face was measured and with a pair's two barriers related by its measured gap, and were 0.45 eV off for electrons and 0.53 for holes (root mean square), with the largest misses on wide gaps. Their differences between two substrates under one metal beat predicting none, though for electrons only narrowly without the gaps of over 5 eV, but those between two metals on one substrate didn't: they were 0.44 eV off against 0.38, though 70% of those measured at 0.2 eV or more had the right sign. The works were compared with those of 62 pairs, mostly from liquid drops on ceramics or glass and then raised by 28% (the median by which the solid metals' calculated surface energies exceed their liquids' measured surface tensions), and were 0.76 J/m² too high on average, most of all on nitrides, SiC and diamond, and their differences were worse than predicting none (1.04 against 0.54 J/m²). The dipole is unchecked. Where two metals' barriers were calculated to differ by 0.65 eV or more, the measured difference was typically a third of that, so a ranking of metals is the calculation's, and may not hold in real contacts. The 25 electron barriers that were calculated at 0.6 eV or less, with 1.5 eV or more for holes, were 0.5 eV too low on average. About a fifth of the library was added after this comparison: most of its magnets, ordered alloys and semimetals, every crystal of over 24 atoms, and those with Pr, Nd or a noble gas. Eleven electron barriers with those metals, seven of them Cr's, were then 0.77 eV off, or 0.43 without Cr on BN, which was 2.2 eV too low. Three more were stopped unfinished.", "properties": {"electron barrier": {"bar": "missed, with an error in a change of substrate of 0.63 eV, against a bar of 0.40 and 1.31 for predicting no change", "least_change_taken_as_resolved": "0.65 eV"}, "hole barrier": {"bar": "missed, with an error in a change of substrate of 0.80 eV, against a bar of 0.40 and 1.71 for predicting no change", "least_change_taken_as_resolved": "0.8 eV"}}, "failed": {"a barrier's change between two metals on one substrate": "an error of 0.44 eV, against a bar of 0.40 and 0.38 for predicting no change", "work of separation": "an error in a change of 1.04 J/m², against a bar of 0.45 and 0.54 for predicting no change"}}, "known_limit": "Against measurements of liquid metals on crystals with a gap, this method's works of separation did worse than predicting no change. They are those of ideal, clean faces, and can be many times the measured ones, above all on diamond, SiC and nitrides. Where our DFT code holds a lanthanide's 4f shell in the core, it uses pslibrary's PAW files with an added f projector. That projector was set by agreement with VASP, so a repeat in VASP isn't wholly independent.", "warnings": ["The 4f electrons of Er and Lu are held in the core, as for a trivalent atom, by pslibrary's PAW files with an added f projector that was set by agreement with VASP.", "Nothing tests how far the two crystals would react in time, or whether this interface could be grown. Other faces, endings or oxygen contents can give very different values."], "caution": "Some of these results are doubtful; see the notes after them.", "substrate": {"formula": "RbErO2", "space_group": "R-3m", "lattice_lengths_A": [3.425, 3.425, 19.4], "face": "(0001)", "cells_in_the_ending": 2, "outer_planes_before_relaxing": "Rb, O₂ at 2.1 Å", "on_the_relaxed_bare_face": "each element's outermost atom lies at a depth of 0.0 Å for Rb, 1.8 Å for O and 2.9 Å for Er", "hse06_gap_eV": 5.09, "r2scan_rvv10_gap_without_spin_orbit_coupling_eV": 4.09, "spin_orbit_coupling_included": true, "bare_ionisation_energy_eV": 2.19, "bare_electron_affinity_eV": -2.9}, "film": {"formula": "LuPd", "space_group": "Pm-3m", "lattice_lengths_A": [3.395, 3.395, 3.395], "face": "(110)", "cells_in_the_ending": 1, "outer_planes_before_relaxing": "LuPd, LuPd at 2.4 Å", "on_the_relaxed_bare_face": "each element's outermost atom lies at a depth of 0.0 Å for Lu and 0.2 Å for Pd", "note": "The lattice lengths are the unstrained crystal's, and the bare levels the strained film's.", "bare_work_function_eV": 3.54}, "fit": "6 cells of LuPd(110) on 10 of RbErO₂(0001), with [1-11] along [1-100], in 101.6 Å² and 180 atoms; the film is strained by +2.9% and +0.9% in the plane and −1.9% along its normal", "values": {"electron_barrier_eV": 4.42, "hole_barrier_eV": 0.67, "work_of_separation_J_per_m2": 0.28, "shortest_distance_across_A": 3.89, "interface_dipole_eV": 2.02}, "standard_errors": {}, "definitions": {"electron_barrier_eV": "The substrate's conduction edge less the Fermi level.", "hole_barrier_eV": "The Fermi level less the substrate's valence edge.", "work_of_separation_J_per_m2": "The energy to part the interface into two relaxed slabs, with the film still strained.", "shortest_distance_across_A": "The shortest distance between an atom of the substrate and one of the film.", "interface_dipole_eV": "How far joining raises the film's levels against the substrate's, from where a common vacuum level puts them."}, "search": ["the learned potential PET-MAD, with D3's dispersion, relaxed 32 placings, and has a work of separation of 0.40 J/m² for this one", "RbErO₂(0001) is made neutral by a partly filled outer plane, and ends, before relaxing and in 2 cells of its face, in Rb, O₂ at 2.1 Å", "LuPd ends, before relaxing and in one cell of its face, in LuPd, LuPd at 2.4 Å", "the potential has no spin, and was given Y in place of Er"], "other_endings": [], "bonding": "shortest distance across 3.89 Å (Lu–Rb, the film's atom first); contacts within 1.17 times their covalent radii and 0.7 Å of both atoms' shortest: Lu–Rb 5.9 per nm² at 3.89–4.38 Å, Pd–Rb 2.0 per nm² at 3.94 Å", "structure": {"cell_A": [[-5.137, -2.966, 0.0], [8.562, -14.83, 0.0], [0.0, 0.0, 46.08]], "symbols": "Rb O O Er Er O O Rb Rb O O Er Er O O Rb Rb O O Er Er O O Rb Rb O O Er Er O O Rb Rb O O Er Er O O Rb Rb O O Er Er O O Rb Rb O O Er Er O O Rb Rb O O Er Er O O Rb Rb O O Er Er O O Rb Rb O O Er Er O O Rb Rb O O Er Er O O Rb Rb O O Er Er O O Rb Rb O O Er Er O O Rb Rb O O Er Er O O Rb Rb O O Er Er O O Rb Lu Pd Lu Pd Lu Pd Lu Pd Lu Pd Lu Pd Lu Pd Lu Pd Lu Pd Lu Pd Lu Pd Lu Pd Lu Pd Lu Pd Lu Pd Lu Pd Lu Pd Lu Pd Lu Pd Lu Pd Lu Pd Lu Pd Lu Pd Lu Pd Lu Pd Lu Pd Lu Pd Lu Pd Lu Pd Lu Pd", "substrate_atoms": 120, "positions_from_the_learned_potential_A": [[3.3, -11.94, 7.01], [1.75, -12.82, 8.96], [5.07, -12.89, 8.85], [5.14, -10.87, 9.96], [3.41, -13.85, 10.11], [3.45, -11.85, 11.24], [6.81, -11.88, 11.19], [5.14, -12.85, 13.29], [1.71, -12.85, 13.29], [3.42, -13.84, 15.39], [5.14, -10.88, 15.39], [1.71, -14.83, 16.52], [3.42, -11.86, 16.52], [5.14, -12.85, 17.65], [1.71, -12.85, 17.65], [5.14, -10.88, 19.76], [3.42, -13.84, 19.76], [3.4, -11.87, 21.75], [1.74, -14.8, 21.8], [1.7, -12.86, 23.05], [5.14, -12.84, 22.93], [5.09, -10.9, 24.06], [3.48, -13.81, 24.14], [3.33, -11.89, 26.06], [1.58, -8.97, 7.01], [0.04, -9.86, 8.96], [3.36, -9.92, 8.85], [3.43, -7.9, 9.96], [1.7, -10.88, 10.11], [1.73, -8.88, 11.24], [5.1, -8.92, 11.19], [3.42, -9.89, 13.29], [0.0, -9.89, 13.29], [1.71, -10.88, 15.39], [3.42, -7.91, 15.39], [0.0, -11.86, 16.52], [1.71, -8.9, 16.52], [3.42, -9.89, 17.65], [0.0, -9.89, 17.65], [3.42, -7.91, 19.76], [1.71, -10.88, 19.76], [1.7, -8.91, 21.75], [0.04, -11.85, 21.81], [0.0, -9.89, 23.08], [3.44, -9.88, 22.93], [3.39, -7.92, 24.03], [1.77, -10.84, 24.14], [1.98, -8.74, 26.09], [-0.13, -6.01, 7.01], [-1.67, -6.89, 8.96], [1.65, -6.96, 8.85], [1.72, -4.94, 9.96], [-0.01, -7.91, 10.11], [0.02, -5.92, 11.24], [3.39, -5.95, 11.19], [1.71, -6.92, 13.29], [-1.71, -6.92, 13.29], [-0.0, -7.91, 15.39], [1.71, -4.94, 15.39], [-1.71, -8.9, 16.52], [0.0, -5.93, 16.52], [1.71, -6.92, 17.65], [-1.71, -6.92, 17.65], [1.71, -4.94, 19.76], [0.0, -7.91, 19.76], [-0.02, -5.94, 21.75], [-1.67, -8.88, 21.8], [-1.72, -6.93, 23.06], [1.73, -6.92, 22.91], [1.67, -4.97, 24.04], [0.07, -7.86, 24.14], [0.13, -5.87, 26.02], [-1.84, -3.04, 7.01], [-3.38, -3.93, 8.96], [-0.07, -3.99, 8.85], [0.01, -1.97, 9.96], [-1.73, -4.95, 10.11], [-1.69, -2.95, 11.24], [1.67, -2.98, 11.19], [0.0, -3.95, 13.29], [-3.42, -3.95, 13.29], [-1.71, -4.94, 15.39], [-0.0, -1.98, 15.39], [-3.42, -5.93, 16.52], [-1.71, -2.97, 16.52], [0.0, -3.95, 17.65], [-3.42, -3.95, 17.65], [0.0, -1.98, 19.76], [-1.71, -4.94, 19.76], [-1.73, -2.98, 21.75], [-3.4, -5.91, 21.8], [-3.44, -3.96, 23.06], [0.01, -3.95, 22.93], [-0.05, -2.0, 24.06], [-1.66, -4.91, 24.13], [-1.73, -2.98, 26.09], [5.01, -14.91, 7.01], [3.47, -15.79, 8.96], [6.78, -15.85, 8.85], [6.85, -13.84, 9.96], [5.12, -16.81, 10.11], [5.16, -14.81, 11.24], [8.52, -14.85, 11.19], [6.85, -15.82, 13.29], [3.42, -15.82, 13.29], [5.14, -16.81, 15.39], [6.85, -13.84, 15.39], [3.42, -17.8, 16.52], [5.14, -14.83, 16.52], [6.85, -15.82, 17.65], [3.42, -15.82, 17.65], [6.85, -13.84, 19.76], [5.14, -16.81, 19.76], [5.12, -14.84, 21.75], [-5.1, -2.95, 21.8], [3.43, -15.82, 23.07], [-1.7, -0.99, 22.92], [6.82, -13.86, 24.03], [5.2, -16.77, 24.14], [5.44, -14.68, 26.06], [0.05, -7.55, 39.07], [2.61, -6.07, 38.84], [-2.37, -7.31, 36.66], [-0.09, -9.29, 36.79], [0.06, -7.56, 34.36], [2.63, -6.08, 34.36], [-2.38, -7.32, 32.04], [-0.11, -9.32, 31.94], [-0.01, -7.57, 29.71], [2.57, -6.13, 29.82], [-0.24, -11.01, 39.07], [2.33, -9.53, 38.84], [2.48, -7.81, 36.66], [4.76, -9.78, 36.79], [-0.23, -11.02, 34.36], [2.34, -9.54, 34.36], [2.47, -7.82, 32.03], [4.77, -9.75, 31.95], [-0.25, -11.02, 29.62], [2.32, -9.56, 29.82], [4.33, -14.97, 39.07], [6.89, -13.48, 38.84], [1.91, -14.73, 36.66], [4.19, -16.7, 36.79], [4.34, -14.97, 34.36], [6.91, -13.49, 34.36], [1.91, -14.73, 32.05], [4.18, -16.74, 31.95], [4.27, -14.97, 29.73], [6.86, -13.54, 29.85], [4.62, -11.51, 39.07], [2.04, -12.99, 38.84], [2.19, -11.27, 36.66], [4.47, -13.24, 36.79], [4.62, -11.51, 34.36], [2.06, -13.0, 34.36], [2.19, -11.26, 32.04], [4.48, -13.24, 31.97], [4.67, -11.5, 29.72], [2.07, -12.94, 29.85], [-4.52, -3.6, 39.07], [-1.96, -2.12, 38.84], [6.76, -15.22, 36.66], [0.48, -2.37, 36.79], [-4.51, -3.6, 34.36], [-1.94, -2.12, 34.36], [6.75, -15.24, 32.04], [0.49, -2.33, 31.94], [-4.52, -3.6, 29.63], [-1.96, -2.1, 29.82], [0.33, -4.09, 39.07], [-2.24, -5.58, 38.84], [-2.09, -3.85, 36.66], [0.19, -5.83, 36.79], [0.34, -4.1, 34.36], [-2.23, -5.58, 34.36], [-2.08, -3.84, 32.03], [0.19, -5.83, 31.96], [0.38, -4.08, 29.71], [-2.2, -5.51, 29.83]], "relaxed_positions_A": [[3.3, -11.94, 7.01], [1.75, -12.82, 8.96], [5.07, -12.89, 8.85], [5.14, -10.87, 9.96], [3.41, -13.85, 10.11], [3.45, -11.85, 11.24], [6.81, -11.88, 11.19], [5.14, -12.85, 13.29], [1.71, -12.85, 13.29], [3.42, -13.84, 15.39], [5.14, -10.88, 15.39], [1.71, -14.83, 16.52], [3.42, -11.86, 16.52], [5.14, -12.85, 17.65], [1.71, -12.85, 17.65], [5.14, -10.88, 19.76], [3.42, -13.84, 19.76], [3.4, -11.88, 21.82], [1.74, -14.81, 21.87], [1.69, -12.87, 23.05], [5.14, -12.84, 22.92], [5.08, -10.91, 24.04], [3.49, -13.81, 24.12], [3.37, -11.89, 25.98], [1.58, -8.97, 7.01], [0.04, -9.86, 8.96], [3.36, -9.92, 8.85], [3.43, -7.9, 9.96], [1.7, -10.88, 10.11], [1.73, -8.88, 11.24], [5.1, -8.92, 11.19], [3.42, -9.89, 13.29], [0.0, -9.89, 13.29], [1.71, -10.88, 15.39], [3.42, -7.91, 15.39], [0.0, -11.86, 16.52], [1.71, -8.9, 16.52], [3.42, -9.89, 17.65], [0.0, -9.89, 17.65], [3.42, -7.91, 19.76], [1.71, -10.88, 19.76], [1.69, -8.91, 21.82], [0.03, -11.85, 21.87], [-0.01, -9.89, 23.07], [3.44, -9.89, 22.93], [3.38, -7.93, 24.02], [1.77, -10.84, 24.13], [1.91, -8.79, 26.0], [-0.13, -6.01, 7.01], [-1.67, -6.89, 8.96], [1.65, -6.96, 8.85], [1.72, -4.94, 9.96], [-0.01, -7.91, 10.11], [0.02, -5.92, 11.24], [3.39, -5.95, 11.19], [1.71, -6.92, 13.29], [-1.71, -6.92, 13.29], [0.0, -7.91, 15.39], [1.71, -4.94, 15.39], [-1.71, -8.9, 16.52], [0.0, -5.93, 16.52], [1.71, -6.92, 17.65], [-1.71, -6.92, 17.65], [1.71, -4.94, 19.76], [0.0, -7.91, 19.76], [-0.03, -5.95, 21.82], [-1.68, -8.88, 21.87], [-1.73, -6.93, 23.06], [1.72, -6.92, 22.92], [1.67, -4.97, 24.02], [0.07, -7.87, 24.13], [0.1, -5.87, 25.95], [-1.84, -3.04, 7.01], [-3.38, -3.93, 8.96], [-0.07, -3.99, 8.85], [0.01, -1.97, 9.96], [-1.73, -4.95, 10.11], [-1.69, -2.95, 11.24], [1.67, -2.98, 11.19], [0.0, -3.95, 13.29], [-3.42, -3.95, 13.29], [-1.71, -4.94, 15.39], [0.0, -1.98, 15.39], [-3.42, -5.93, 16.52], [-1.71, -2.97, 16.52], [0.0, -3.95, 17.65], [-3.42, -3.95, 17.65], [0.0, -1.98, 19.76], [-1.71, -4.94, 19.76], [-1.74, -2.98, 21.82], [-3.4, -5.91, 21.87], [-3.44, -3.96, 23.06], [0.01, -3.95, 22.93], [-0.05, -2.0, 24.04], [-1.65, -4.91, 24.12], [-1.68, -2.94, 26.0], [5.01, -14.91, 7.01], [3.47, -15.79, 8.96], [6.78, -15.85, 8.85], [6.85, -13.84, 9.96], [5.12, -16.81, 10.11], [5.16, -14.81, 11.24], [8.52, -14.85, 11.19], [6.85, -15.82, 13.29], [3.42, -15.82, 13.29], [5.14, -16.81, 15.39], [6.85, -13.84, 15.39], [3.42, -17.8, 16.52], [5.14, -14.83, 16.52], [6.85, -15.82, 17.65], [3.42, -15.82, 17.65], [6.85, -13.84, 19.76], [5.14, -16.81, 19.76], [5.11, -14.84, 21.82], [-5.1, -2.95, 21.87], [3.42, -15.82, 23.07], [-1.7, -0.99, 22.92], [6.81, -13.86, 24.01], [5.2, -16.76, 24.13], [5.4, -14.69, 25.98], [0.04, -7.55, 39.06], [2.6, -6.07, 38.83], [-2.39, -7.31, 36.65], [-0.1, -9.28, 36.78], [0.05, -7.56, 34.34], [2.61, -6.07, 34.34], [-2.38, -7.31, 32.02], [-0.1, -9.31, 31.94], [0.02, -7.56, 29.7], [2.6, -6.09, 29.87], [-0.25, -11.01, 39.06], [2.31, -9.53, 38.83], [2.47, -7.8, 36.65], [4.75, -9.78, 36.78], [-0.24, -11.02, 34.34], [2.33, -9.53, 34.34], [2.48, -7.81, 32.01], [4.76, -9.76, 31.94], [-0.24, -11.02, 29.63], [2.33, -9.54, 29.84], [4.32, -14.97, 39.06], [6.88, -13.48, 38.83], [1.89, -14.72, 36.65], [4.18, -16.7, 36.78], [4.33, -14.97, 34.34], [6.9, -13.49, 34.34], [1.9, -14.72, 32.03], [4.18, -16.73, 31.94], [4.3, -14.97, 29.7], [6.88, -13.51, 29.87], [4.6, -11.51, 39.06], [2.03, -12.99, 38.83], [2.18, -11.26, 36.65], [4.46, -13.24, 36.78], [4.61, -11.51, 34.34], [2.04, -12.99, 34.34], [2.19, -11.26, 32.01], [4.47, -13.24, 31.96], [4.65, -11.51, 29.69], [2.07, -12.98, 29.87], [-4.53, -3.6, 39.06], [-1.97, -2.11, 38.83], [6.75, -15.22, 36.65], [0.47, -2.36, 36.78], [-4.52, -3.6, 34.34], [-1.95, -2.12, 34.34], [6.75, -15.22, 32.01], [0.48, -2.34, 31.94], [-4.52, -3.6, 29.63], [-1.95, -2.12, 29.84], [0.32, -4.09, 39.06], [-2.25, -5.57, 38.83], [-2.1, -3.85, 36.65], [0.18, -5.82, 36.78], [0.33, -4.1, 34.34], [-2.24, -5.58, 34.34], [-2.09, -3.84, 32.01], [0.19, -5.82, 31.96], [0.37, -4.09, 29.7], [-2.22, -5.56, 29.86]], "largest_force_eV_per_A": 0.022}, "notes_on_the_results": {"warnings": ["Alone, the slab of RbErO₂ has states deep in its gap, as a face that isn't fully reconstructed does. Its bare levels, the dipole and the work may therefore be far from a real surface's, and so may the line-up where the crystals hardly bond."]}, "run_times": ["structure search with the learned potential PET-MAD and D3 (180 atoms): 138 s on 16 vCPUs (AMD EPYC).", "r²SCAN+rVV10 potentials and edges of a bulk crystal in our DFT code (4 atoms): 5 s on 16 vCPUs (AMD EPYC).", "HSE06 band edges of a bulk crystal in our DFT code (4 atoms): 30 s on 16 vCPUs (Intel Xeon).", "r²SCAN+rVV10 relaxation of a slab in our DFT code, 2 runs (60 to 180 atoms): 349 to 8,422 s each on 16 vCPUs (AMD EPYC, Intel Xeon).", "r²SCAN+rVV10 single point of a slab in our DFT code (180 atoms): 4,055 s on 60 vCPUs (Intel Xeon).", "r²SCAN+rVV10 relaxation of a slab in our DFT code (120 atoms): 228 s on 16 vCPUs (AMD EPYC).", "r²SCAN+rVV10 single point of a slab in our DFT code (120 atoms): 159 s on 16 vCPUs (Intel Xeon).", "r²SCAN+rVV10 single point of a slab in our DFT code (60 atoms): 238 s on 16 vCPUs (Intel Xeon)."]}